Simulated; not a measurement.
{"formula": "Y5PdGa2", "space_group": "Pbam", "property": "orbital make-up of the electronic states", "method": {"name": "r²SCAN, with Löwdin's projections of the states", "program": "our DFT code", "known_error": "In our tests on 61 crystals, our DFT code and VASP agreed within 0.05 eV on a centre and 1 point on a share nine times in ten, but another choice of orbitals often changes a share by 10 to 60% of itself, and typically moves a centre by 0.1 eV, or by 0.3 for an early metal's d and 0.7 for a metal's p."}, "notes": ["Our DFT code projects the states on free atoms' orbitals, made orthogonal by Löwdin's method, and our own script averages over energy, so counts and shares are approximate.", "A shell's centre is the mean energy of the middle 80% of its filled states, over all its element's atoms, and its marks are the means around their 10% and 90% points. Its count includes its share of the bonds, so a formally empty shell has one too.", "Energies are from the Fermi level, and states are counted down to −12 eV, or −17 for Y 4d, Ga 4s and Ga 4p. A shell may have gaps between its marks, so its centre is a mean and needn't be a level. Weight in a distant band can pull a mark far out, and the centre too.", "Densities of states are of both spins, and are converged to about 5%, except beside narrow peaks and in dips. Those at the Fermi level are averaged over about 0.1 eV, so beside a steep edge they take in its tail.", "The rest of the states lies in shells that aren't named, such as most elements' outer s, or in no orbital, as between the atoms. Most metals' empty p shells aren't projected on, so their neighbours' counts and shares take in part of that weight.", "The d shell of Y is wide enough to take in part of the neighbours' states, so its weight in the filled states and at the Fermi level can be too high."], "values": {"filled_shells": {"Y 4d": {"electrons_per_atom": 1.9, "centre_eV": -1.62, "lower_mark_eV": -4.7, "upper_mark_eV": -0.3}, "Pd 4d": {"electrons_per_atom": 9.2, "centre_eV": -3.85, "lower_mark_eV": -4.1, "upper_mark_eV": -3.5}, "Ga 4s": {"electrons_per_atom": 1.2, "centre_eV": -6.09, "lower_mark_eV": -6.8, "upper_mark_eV": -4.2}, "Ga 4p": {"electrons_per_atom": 2.6, "centre_eV": -1.42, "lower_mark_eV": -3.1, "upper_mark_eV": -0.4}}, "states_at_the_fermi_level_per_eV_per_atom": 0.63, "mean_states_per_eV_per_atom_in_ranges_from_the_fermi_level": {"−1.5 to 0 eV": 0.81, "−0.3 to 0 eV": 0.7, "0 to 0.3 eV": 0.83, "0 to 1.5 eV": 0.91}, "shares_at_the_fermi_level_percent": {"Y 4d": 70, "Ga 4p": 16, "Pd 4d": 2, "Ga 4s": 1, "the rest": 12}, "states_at_the_fermi_level_per_eV_per_atom_of_its_element": {"Y 4d": 0.7, "Pd 4d": 0.1, "Ga 4s": 0.015, "Ga 4p": 0.39}}, "structure": {"cell": {"a": 7.281, "b": 12.303, "c": 4.584}, "sites": [["Y", "2a", 0, 0, 0], ["Y", "4g", 0.1514, 0.2854, 0], ["Y", "4h", 0.1845, 0.5847, 0.5], ["Pd", "2c", 0, 0.5, 0], ["Ga", "4h", 0.0765, 0.8345, 0.5]], "relaxed_in": "r²SCAN", "starting_structure": "a guess, made by putting other elements into a known structure and scaling its cell"}, "ground_state": {"method": "r²SCAN", "program": "our DFT code", "energy_above_hull_meV_per_atom": 50, "magnetic_order": "none"}, "notes_on_the_results": {"notes": ["Within 1.5 eV of the Fermi level the density of states, per eV and atom and averaged over about 0.1 eV, is highest (1.15) at +0.90 eV. Within 1.5 eV of the Fermi level it is lowest (0.52) at the lower end of that range."]}, "run_times": {"this_property": ["Our DFT code, r²SCAN single point with density of states (16 atoms, 120 k-points, 756-point k-mesh for the density of states): 34 s on 16 vCPUs (AMD EPYC)."]}}